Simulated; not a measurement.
{"subject": "Diffusion of H along the Σ7 (321)[-111] symmetric tilt boundary of Mo (bcc)", "series": ["Solutes and the host's own atoms diffusing along the Σ7 (321)[-111] symmetric tilt boundary of Mo (bcc), in which the moving element changes", "Diffusion of H along grain boundaries of Mo (bcc), in which the boundary changes", "Diffusion of H along the Σ7 (321)[-111] symmetric tilt boundary of metals, in which the host changes"], "method": "Plane-wave PAW r²SCAN, at a cutoff of 510 eV, with no spin–orbit coupling, zero-point energy, tunnelling or entropy. The periodic cell has 150 sites and one defect, 9.3 Å from its images. Its size is fixed, as are the atoms at its second boundary, 12.9 Å away. The perfect crystal's cell has 128 sites, and meshes that are about as dense. A learned potential proposed the defect's forms and the hops between them, some of several atoms at once, within about 4.5 Å of the boundary. An optimiser of ours then relaxed on r²SCAN's forces the forms that might be lowest, and the forms and saddles of the lowest routes, aiming at 0.03 eV/Å, on 4 k-points and with a Gaussian smearing of 0.25 eV. Those runs had no spin. Hops in which atoms pass from site to site in a ring round the cell were left out. Each relaxed hop was traced from end to end, in steps that move no atom by more than about 0.7 Å, so a short one may have no points but its ends and its top. No frequencies were calculated. Each energy is a single point on 26 k-points, with a search for lower electronic states, extrapolated from a smearing of 0.15 eV. There the program solves a few k-points and interpolates to the rest, and the search's trials take a coarser mesh. The other methods are such single points on r²SCAN's deciding structures, on 26 k-points, scaled to their own volume of Mo: PBEsol (480 eV, lengths × 0.9932) and RPBE (480 eV, lengths × 1.008). Lengths, charges and moments are r²SCAN's. A route is a chain of hops that carries H on without end, at least partly along the named direction, and its migration barrier is its highest point over that defect's lowest form. Each activation energy counts from the lowest state in its own cell, so where the boundary binds the mover it can have a higher one than the crystal and still carry more. An activation energy adds the cost of forming that defect from the lowest state of H in the same cell, with the host's atoms taken from or given to the perfect crystal. H was made to travel only as an interstitial.", "known_errors": "In random cases without a gap, a second search, twice as hard and on another potential, changed the easiest direction's value by 0.03 eV on average (2% of the mean value), and by over 0.1 eV in 4 of 32, and the other direction's by 0.02 eV on average (1% of the mean value), and by over 0.1 eV in 3 of 32. In tests, mostly of metals' grain boundaries, a new search in a cell of about twice the area changed the easiest direction's value by 0.15 eV on average (8% of the mean value), and by over 0.1 eV in 7 of 12, and the other direction's by 0.13 eV on average (6% of the mean value), and by over 0.1 eV in 3 of 11. One ordered boundary or interface at 0 K isn't a real one, which is more disordered and has many routes.", "lab_check": "This sort missed its lab check, of activation energies in metals. Differences between guests in one metal were off by 0.41 eV, or 148% of their measured size. Differences between metals' self-diffusion were off by 0.50 eV, or 54% of their measured size. Most guests' measurements are of the triple product, which includes segregation, and were compared with the route's top over the guest in the perfect crystal. The median of three of our higher-energy boundaries stood for a polycrystal. Each was taken in its easiest direction, though a real polycrystal needs the harder ones too.", "clean_boundary": {"method": "r²SCAN", "crystal": "bcc", "sigma": 7, "disorientation_deg": 38.21, "energy_J_m2": 1.988, "excess_volume_A": 0.24, "work_of_separation_J_m2": 4.53, "roomiest_hole_radius_A": 2.08, "roomiest_hole_radius_in_the_bulk_A": 1.76, "repeat_in_coincidence_cells": 1, "found_by": "A search of 2,444 trials on interatomic potentials, ranked by the learned PET-MAD, varied the grains' slide, the boundary's number of atoms and its repeat, at the crystal's composition. r²SCAN relaxed the lowest candidates, and this is the lowest of those that ended soundly, or the simplest that ties with it."}, "in_the_perfect_crystal": [{"defect": "H on a site", "searched": {"PET-MAD": {"starts": 5, "forms": 1}, "r²SCAN": {"forms": 1}}, "forms": [{"form": "A", "H": {"neighbours_A": {"Mo": [1.88, 2.21, 2.23, 2.26, 2.28]}, "next_atom_beyond_those_A": 3.34, "Voronoi_volume_A3": 13.6, "from_the_nearest_Mo_site_A": 1.26, "Bader_charge_e": -0.41}, "over_the_lowest_form_eV": {"r²SCAN": 0.0}}], "lowest_form_over_the_lowest_state_of_H_here_eV": {"r²SCAN": 2.03, "PBEsol": 1.92, "RPBE": 1.8}}, {"defect": "H as an interstitial", "searched": {"PET-MAD": {"starts": 18, "forms": 1, "paths": 12}, "r²SCAN": {"forms": 1, "paths": 2, "further_tops_looked_at": 1}}, "forms": [{"form": "A", "H": {"neighbours_A": {"Mo": [1.83, 1.83, 1.83, 1.83]}, "next_atom_beyond_those_A": 2.85, "Voronoi_volume_A3": 8.8, "Bader_charge_e": -0.56}, "over_the_lowest_form_eV": {"r²SCAN": 0.0}}], "lowest_form_over_the_lowest_state_of_H_here_eV": {"r²SCAN": 0.0, "PBEsol": 0.0, "RPBE": 0.0}, "main_hops": [{"hop": 1, "between_forms": ["A", "A"], "atoms_that_move_A": [["H", 1.11]], "H_at_the_top": {"neighbours_A": {"Mo": [1.77, 1.77, 1.82]}, "next_atom_beyond_those_A": 2.28, "Voronoi_volume_A3": 8.8, "Bader_charge_e": -0.54}, "top_over_its_two_ends_eV": {"r²SCAN": [0.17, 0.17]}, "top_over_the_lowest_form_eV": {"r²SCAN": 0.17}}], "lowest_route_in_any_direction": {"hops_in_a_repeat": 3, "repeat_A": 2.74, "highest_hop": 1, "migration_barrier_eV": {"r²SCAN": 0.17, "PBEsol": 0.16, "RPBE": 0.16}}}], "at_the_boundary": [{"defect": "H on a site", "searched": {"PET-MAD": {"starts": 26, "forms": 12}, "r²SCAN": {"forms": 5}}, "forms": [{"form": "A", "H": {"height_A": 0.55, "neighbours_A": {"Mo": [1.93, 1.98, 2.16, 2.25, 2.47]}, "next_atom_beyond_those_A": 3.3, "Voronoi_volume_A3": 13.0, "from_the_nearest_Mo_site_A": 1.17, "Bader_charge_e": -0.47}, "over_the_lowest_form_eV": {"r²SCAN": 0.0}}, {"form": "B", "H": {"height_A": 1.23, "neighbours_A": {"Mo": [1.92, 2.04, 2.05, 2.28, 2.52]}, "next_atom_beyond_those_A": 3.13, "Voronoi_volume_A3": 12.6, "from_the_nearest_Mo_site_A": 1.14, "Bader_charge_e": -0.44}, "over_the_lowest_form_eV": {"r²SCAN": 0.08}}, {"form": "C", "H": {"height_A": 0.04, "neighbours_A": {"Mo": [1.95, 2.0, 2.01, 2.29]}, "next_atom_beyond_those_A": 2.88, "Voronoi_volume_A3": 13.0, "from_the_nearest_Mo_site_A": 1.14, "Bader_charge_e": -0.45}, "over_the_lowest_form_eV": {"r²SCAN": 0.09}}, {"form": "D", "H": {"height_A": 0.18, "neighbours_A": {"Mo": [1.92, 2.01, 2.05, 2.2]}, "next_atom_beyond_those_A": 2.74, "Voronoi_volume_A3": 12.7, "from_the_nearest_Mo_site_A": 1.1, "Bader_charge_e": -0.43}, "over_the_lowest_form_eV": {"r²SCAN": 0.11}}], "lowest_form_over_the_lowest_state_of_H_here_eV": {"r²SCAN": 1.37, "PBEsol": 1.34, "RPBE": 1.27}}, {"defect": "H as an interstitial", "searched": {"PET-MAD": {"starts": 131, "forms": 58, "paths": 592}, "r²SCAN": {"forms": 14, "paths": 11, "further_tops_looked_at": 19}}, "forms": [{"form": "A", "H": {"height_A": 0.4, "neighbours_A": {"Mo": [1.93, 1.95, 2.01, 2.07]}, "next_atom_beyond_those_A": 2.91, "Voronoi_volume_A3": 11.2, "Bader_charge_e": -0.5}, "over_the_lowest_form_eV": {"r²SCAN": 0.0}}, {"form": "B", "H": {"height_A": 0.94, "neighbours_A": {"Mo": [1.92, 1.99, 2.02, 2.03]}, "next_atom_beyond_those_A": 2.71, "Voronoi_volume_A3": 11.2, "Bader_charge_e": -0.5}, "over_the_lowest_form_eV": {"r²SCAN": 0.01}}, {"form": "C", "H": {"height_A": 0.38, "neighbours_A": {"Mo": [2.03, 2.05, 2.09, 2.18, 2.2]}, "next_atom_beyond_those_A": 2.91, "Voronoi_volume_A3": 11.1, "Bader_charge_e": -0.47}, "over_the_lowest_form_eV": {"r²SCAN": 0.06}}, {"form": "D", "H": {"height_A": 0.66, "neighbours_A": {"Mo": [1.91, 1.92, 1.95, 1.95]}, "next_atom_beyond_those_A": 2.92, "Voronoi_volume_A3": 11.2, "Bader_charge_e": -0.54}, "over_the_lowest_form_eV": {"r²SCAN": 0.08}}, {"form": "E", "H": {"height_A": 0.62, "neighbours_A": {"Mo": [1.95, 1.99, 2.02, 2.04, 2.09, 2.37]}, "next_atom_beyond_those_A": 3.08, "Voronoi_volume_A3": 9.0, "Bader_charge_e": -0.49}, "over_the_lowest_form_eV": {"r²SCAN": 0.15}}, {"form": "F", "H": {"height_A": 1.55, "neighbours_A": {"Mo": [1.88, 1.91, 1.92, 1.94]}, "next_atom_beyond_those_A": 2.48, "Voronoi_volume_A3": 9.5, "Bader_charge_e": -0.53}, "over_the_lowest_form_eV": {"r²SCAN": 0.36}}, {"form": "G", "H": {"height_A": 3.0, "neighbours_A": {"Mo": [1.84, 1.85, 1.85, 1.86]}, "next_atom_beyond_those_A": 2.6, "Voronoi_volume_A3": 8.7, "Bader_charge_e": -0.54}, "over_the_lowest_form_eV": {"r²SCAN": 0.71}}, {"form": "H", "H": {"height_A": 1.96, "neighbours_A": {"Mo": [1.81, 1.82, 1.84, 1.86]}, "next_atom_beyond_those_A": 2.67, "Voronoi_volume_A3": 8.9, "Bader_charge_e": -0.54}, "over_the_lowest_form_eV": {"r²SCAN": 0.75}}, {"form": "I", "H": {"height_A": 3.9, "neighbours_A": {"Mo": [1.82, 1.82, 1.83, 1.84]}, "next_atom_beyond_those_A": 2.84, "Voronoi_volume_A3": 8.7, "Bader_charge_e": -0.56}, "over_the_lowest_form_eV": {"r²SCAN": 0.8}}, {"form": "J", "H": {"height_A": 3.69, "neighbours_A": {"Mo": [1.8, 1.82, 1.82, 1.84]}, "next_atom_beyond_those_A": 2.83, "Voronoi_volume_A3": 8.8, "Bader_charge_e": -0.56}, "over_the_lowest_form_eV": {"r²SCAN": 0.82}}], "lowest_form_over_the_lowest_state_of_H_here_eV": {"r²SCAN": 0.0, "PBEsol": 0.0, "RPBE": 0.0}, "main_hops": [{"hop": 1, "between_forms": ["A", "B"], "atoms_that_move_A": [["H", 0.98]], "H_at_the_top": {"height_A": 0.68, "neighbours_A": {"Mo": [1.9, 1.96, 1.98]}, "next_atom_beyond_those_A": 2.47, "Voronoi_volume_A3": 11.3, "Bader_charge_e": -0.48}, "top_over_its_two_ends_eV": {"r²SCAN": [0.07, 0.06]}, "top_over_the_lowest_form_eV": {"r²SCAN": 0.07}}, {"hop": 2, "between_forms": ["D", "B"], "atoms_that_move_A": [["H", 1.11]], "H_at_the_top": {"height_A": 0.78, "neighbours_A": {"Mo": [1.86, 1.91, 1.91]}, "next_atom_beyond_those_A": 2.36, "Voronoi_volume_A3": 11.4, "Bader_charge_e": -0.52}, "top_over_its_two_ends_eV": {"r²SCAN": [0.07, 0.14]}, "top_over_the_lowest_form_eV": {"r²SCAN": 0.15}}, {"hop": 3, "between_forms": ["A", "D"], "atoms_that_move_A": [["H", 1.17]], "H_at_the_top": {"height_A": 0.53, "neighbours_A": {"Mo": [1.88, 1.9, 1.95, 2.34, 2.45]}, "next_atom_beyond_those_A": 3.23, "Voronoi_volume_A3": 11.4, "Bader_charge_e": -0.52}, "top_over_its_two_ends_eV": {"r²SCAN": [0.18, 0.1]}, "top_over_the_lowest_form_eV": {"r²SCAN": 0.18}}, {"hop": 4, "between_forms": ["G", "I"], "atoms_that_move_A": [["H", 1.17]], "H_at_the_top": {"height_A": 3.52, "neighbours_A": {"Mo": [1.77, 1.77, 1.81]}, "next_atom_beyond_those_A": 2.26, "Voronoi_volume_A3": 8.8, "Bader_charge_e": -0.54}, "top_over_its_two_ends_eV": {"r²SCAN": [0.22, 0.13]}, "top_over_the_lowest_form_eV": {"r²SCAN": 0.93}}, {"hop": 5, "between_forms": ["H", "E"], "atoms_that_move_A": [["H", 1.99]], "H_at_the_top": {"height_A": 1.4, "neighbours_A": {"Mo": [1.73, 1.77, 1.78]}, "next_atom_beyond_those_A": 2.34, "Voronoi_volume_A3": 9.3, "Bader_charge_e": -0.51}, "top_over_its_two_ends_eV": {"r²SCAN": [0.18, 0.79]}, "top_over_the_lowest_form_eV": {"r²SCAN": 0.93}}, {"hop": 6, "between_forms": ["F", "J"], "atoms_that_move_A": [["H", 2.3]], "H_at_the_top": {"height_A": 3.18, "neighbours_A": {"Mo": [1.74, 1.75, 1.78]}, "next_atom_beyond_those_A": 2.29, "Voronoi_volume_A3": 9.1, "Bader_charge_e": -0.54}, "top_over_its_two_ends_eV": {"r²SCAN": [0.63, 0.17]}, "top_over_the_lowest_form_eV": {"r²SCAN": 0.99}}, {"hop": 7, "between_forms": ["I", "J"], "atoms_that_move_A": [["H", 1.13]], "H_at_the_top": {"height_A": 3.84, "neighbours_A": {"Mo": [1.75, 1.77, 1.81]}, "next_atom_beyond_those_A": 2.26, "Voronoi_volume_A3": 8.7, "Bader_charge_e": -0.55}, "top_over_its_two_ends_eV": {"r²SCAN": [0.21, 0.18]}, "top_over_the_lowest_form_eV": {"r²SCAN": 1.0}}], "lowest_route_along_[-111]": {"hops_in_a_repeat": 3, "repeat_A": {"[-111]": 2.73, "[1-45]": 0.0}, "highest_hop": 3, "migration_barrier_eV": {"r²SCAN": 0.18, "PBEsol": 0.19, "RPBE": 0.17}}, "lowest_route_along_[1-45]": {"hops_in_a_repeat": 9, "repeat_A": {"[-111]": 0.91, "[1-45]": 6.81}, "highest_hop": 7, "migration_barrier_eV": {"r²SCAN": 1.0, "PBEsol": 1.01, "RPBE": 0.94}}}], "result": {"in the perfect crystal": {"carried_in_r²SCAN_by": "H as an interstitial", "activation_energy_eV": {"r²SCAN": 0.17, "PBEsol": 0.16, "RPBE": 0.16}}, "along [-111]": {"carried_in_r²SCAN_by": "H as an interstitial", "activation_energy_eV": {"r²SCAN": 0.18, "PBEsol": 0.19, "RPBE": 0.17}}, "along [1-45]": {"carried_in_r²SCAN_by": "H as an interstitial", "activation_energy_eV": {"r²SCAN": 1.0, "PBEsol": 1.01, "RPBE": 0.94}}, "segregation_energy_eV_negative_if_bound": {"r²SCAN": -0.8, "PBEsol": -0.82, "RPBE": -0.76}, "easiest_top_over_the_lowest_state_in_the_perfect_crystal_eV": {"r²SCAN": -0.63, "PBEsol": -0.63, "RPBE": -0.59}, "easiest_direction_less_the_perfect_crystal_eV": {"r²SCAN": 0.0, "PBEsol": 0.02, "RPBE": 0.01}, "agreement": "In r²SCAN, PBEsol and RPBE the difference is within 0.05 eV of zero.", "with_the_segregation_energy_counted": {"about": "That difference plus the segregation energy is the change in the activation energy of the flux of H, while it's dilute and in equilibrium with the perfect crystal. A strongly bound one soon fills its sites, and then gains less.", "easiest_direction_less_the_perfect_crystal_eV": {"r²SCAN": -0.8, "PBEsol": -0.79, "RPBE": -0.75}, "agreement": "The methods agree on the sign. In r²SCAN, PBEsol and RPBE that flux has a lower activation energy along the boundary. They span 0.05 eV, or 6% of the largest."}, "log10_rates": {"about": "The common logarithm of (kT/h) exp(−E/kT), per second, with that activation energy as E. The prefactor is assumed, and entropies and correlation are left out, so it may be off by a few powers of ten.", "at_100_C": {"easiest direction": {"r²SCAN": 10.5, "PBEsol": 10.3, "RPBE": 10.6, "spread": 0.3}, "perfect crystal": {"r²SCAN": 10.6, "PBEsol": 10.7, "RPBE": 10.7, "spread": 0.1}}, "at_400_C": {"easiest direction": {"r²SCAN": 11.8, "PBEsol": 11.7, "RPBE": 11.9, "spread": 0.2}, "perfect crystal": {"r²SCAN": 11.9, "PBEsol": 11.9, "RPBE": 11.9, "spread": 0.0}}}}, "structures": {"of": "H as an interstitial, at the boundary, relaxed in r²SCAN", "cell_A": [[7.2764, 6.8065, 0.0], [-6.3669, 6.8065, 0.0], [0.0, 0.0, 25.7458]], "boundary_at_z_A": 12.87, "symbols": "Mo Mo Mo Mo Mo Mo Mo Mo Mo Mo Mo Mo Mo Mo Mo Mo Mo Mo Mo Mo Mo Mo Mo Mo Mo Mo Mo Mo Mo Mo Mo Mo Mo Mo Mo Mo Mo Mo Mo Mo Mo Mo Mo Mo Mo Mo Mo Mo Mo Mo Mo Mo Mo Mo Mo Mo Mo Mo Mo Mo Mo Mo Mo Mo Mo Mo Mo Mo Mo Mo Mo Mo Mo Mo Mo Mo Mo Mo Mo Mo Mo Mo Mo Mo Mo Mo Mo Mo Mo Mo Mo Mo Mo Mo Mo Mo Mo Mo Mo Mo Mo Mo Mo Mo Mo Mo Mo Mo Mo Mo Mo Mo Mo Mo Mo Mo Mo Mo Mo Mo Mo Mo Mo Mo Mo Mo Mo Mo Mo Mo Mo Mo Mo Mo Mo Mo Mo Mo Mo Mo Mo Mo Mo Mo Mo Mo Mo Mo Mo Mo H", "lowest_form_A": [[-1.8, 7.96, 0.54], [-2.78, 10.48, 0.94], [-3.6, 8.12, 23.96], [-3.68, 12.5, 25.0], [1.83, 1.16, 0.54], [0.86, 3.67, 0.94], [0.04, 1.31, 23.96], [-0.04, 5.7, 25.0], [0.92, 7.96, 0.54], [-0.05, 10.48, 0.94], [-0.87, 8.12, 23.96], [-0.95, 12.5, 25.0], [3.65, 7.96, 0.54], [2.68, 10.48, 0.94], [1.86, 8.12, 23.96], [1.78, 12.5, 25.0], [6.38, 7.96, 0.54], [5.41, 10.48, 0.94], [4.58, 8.12, 23.96], [4.51, 12.5, 25.0], [-3.65, 12.81, 2.04], [-3.66, 8.5, 2.89], [-1.82, 10.88, 3.63], [-2.75, 13.32, 4.53], [-2.75, 8.96, 5.37], [-3.65, 11.38, 6.18], [-3.65, 7.01, 7.05], [-1.83, 9.44, 7.91], [-2.73, 11.86, 8.69], [-2.73, 7.51, 9.56], [-3.62, 9.9, 10.48], [-1.85, 12.31, 11.08], [-1.77, 7.91, 12.12], [-3.66, 12.48, 13.41], [-2.67, 9.94, 13.85], [-1.81, 7.61, 14.92], [-1.81, 11.92, 15.77], [-3.64, 9.54, 16.52], [-2.71, 7.1, 17.42], [-2.71, 11.46, 18.25], [-1.81, 9.04, 19.07], [-1.81, 13.41, 19.93], [-3.63, 10.98, 20.8], [-2.72, 8.57, 21.58], [-2.73, 12.91, 22.44], [-1.83, 10.53, 23.41], [-0.01, 6.0, 2.04], [-0.02, 1.69, 2.9], [1.81, 4.08, 3.63], [0.88, 6.52, 4.53], [0.89, 2.15, 5.37], [-0.01, 4.57, 6.19], [-0.02, 0.21, 7.04], [1.81, 2.64, 7.91], [0.9, 5.05, 8.69], [0.91, 0.71, 9.56], [-0.0, 3.09, 10.51], [1.78, 5.51, 11.08], [1.84, 1.1, 12.12], [-0.02, 5.65, 13.41], [0.9, 3.16, 13.89], [1.82, 0.8, 14.93], [1.83, 5.12, 15.78], [-0.01, 2.73, 16.51], [0.92, 0.29, 17.42], [0.92, 4.66, 18.25], [1.82, 2.24, 19.07], [1.83, 6.6, 19.93], [0.01, 4.17, 20.8], [0.91, 1.76, 21.58], [0.91, 6.1, 22.44], [1.81, 3.72, 23.41], [-0.92, 12.81, 2.04], [-0.93, 8.5, 2.89], [0.9, 10.88, 3.63], [-0.02, 13.32, 4.54], [-0.02, 8.96, 5.37], [-0.92, 11.38, 6.19], [-0.92, 7.02, 7.04], [0.9, 9.44, 7.91], [-0.01, 11.85, 8.69], [-0.0, 7.52, 9.56], [-0.9, 9.89, 10.52], [0.87, 12.31, 11.09], [0.94, 7.92, 12.13], [-0.93, 12.46, 13.4], [0.04, 9.94, 13.82], [0.91, 7.61, 14.92], [0.92, 11.92, 15.77], [-0.91, 9.54, 16.52], [0.02, 7.1, 17.42], [0.01, 11.46, 18.25], [0.92, 9.04, 19.07], [0.92, 13.41, 19.93], [-0.9, 10.98, 20.8], [0.0, 8.57, 21.58], [-0.0, 12.91, 22.44], [0.9, 10.53, 23.41], [1.81, 12.81, 2.04], [1.8, 8.5, 2.9], [3.63, 10.88, 3.63], [2.7, 13.32, 4.54], [2.71, 8.96, 5.37], [1.81, 11.38, 6.19], [1.8, 7.02, 7.04], [3.62, 9.44, 7.92], [2.72, 11.85, 8.7], [2.72, 7.52, 9.56], [1.82, 9.89, 10.53], [3.6, 12.3, 11.09], [3.67, 7.92, 12.12], [1.8, 12.46, 13.41], [2.76, 9.95, 13.82], [3.64, 7.61, 14.92], [3.64, 11.92, 15.77], [1.82, 9.54, 16.51], [2.74, 7.1, 17.41], [2.74, 11.46, 18.25], [3.64, 9.04, 19.07], [3.65, 13.41, 19.93], [1.83, 10.98, 20.8], [2.73, 8.57, 21.58], [2.73, 12.91, 22.44], [3.63, 10.53, 23.41], [4.54, 12.81, 2.04], [4.53, 8.5, 2.9], [6.36, 10.88, 3.63], [5.43, 13.32, 4.54], [5.44, 8.96, 5.37], [4.54, 11.38, 6.19], [4.53, 7.02, 7.04], [6.35, 9.44, 7.92], [5.45, 11.85, 8.69], [5.45, 7.51, 9.56], [4.55, 9.89, 10.52], [6.33, 12.3, 11.09], [6.4, 7.93, 12.13], [4.53, 12.47, 13.41], [5.48, 9.95, 13.83], [6.36, 7.6, 14.92], [6.37, 11.93, 15.78], [4.54, 9.54, 16.51], [5.47, 7.1, 17.41], [5.47, 11.46, 18.25], [6.37, 9.04, 19.07], [6.38, 13.41, 19.93], [4.56, 10.98, 20.8], [5.46, 8.57, 21.57], [5.46, 12.91, 22.44], [6.36, 10.53, 23.41], [2.24, 2.96, 12.48]], "top_of_the_easiest_route_A": [[-1.8, 7.96, 0.54], [-2.78, 10.48, 0.94], [-3.6, 8.12, 23.96], [-3.68, 12.5, 25.0], [1.83, 1.16, 0.54], [0.86, 3.67, 0.94], [0.04, 1.31, 23.96], [-0.04, 5.7, 25.0], [0.92, 7.96, 0.54], [-0.05, 10.48, 0.94], [-0.87, 8.12, 23.96], [-0.95, 12.5, 25.0], [3.65, 7.96, 0.54], [2.68, 10.48, 0.94], [1.86, 8.12, 23.96], [1.78, 12.5, 25.0], [6.38, 7.96, 0.54], [5.41, 10.48, 0.94], [4.58, 8.12, 23.96], [4.51, 12.5, 25.0], [-3.66, 12.81, 2.04], [-3.66, 8.5, 2.89], [-1.83, 10.88, 3.63], [-2.76, 13.32, 4.53], [-2.76, 8.96, 5.37], [-3.66, 11.38, 6.18], [-3.66, 7.01, 7.04], [-1.84, 9.44, 7.9], [-2.74, 11.86, 8.68], [-2.74, 7.51, 9.56], [-3.65, 9.91, 10.46], [-1.87, 12.3, 11.08], [-1.79, 7.92, 12.12], [-3.66, 12.48, 13.41], [-2.65, 9.96, 13.92], [-1.8, 7.61, 14.92], [-1.8, 11.93, 15.78], [-3.63, 9.54, 16.52], [-2.7, 7.1, 17.42], [-2.71, 11.47, 18.25], [-1.81, 9.05, 19.07], [-1.8, 13.41, 19.93], [-3.62, 10.98, 20.8], [-2.72, 8.57, 21.58], [-2.73, 12.91, 22.44], [-1.82, 10.53, 23.41], [-0.02, 6.0, 2.04], [-0.02, 1.69, 2.9], [1.81, 4.08, 3.63], [0.88, 6.51, 4.53], [0.88, 2.15, 5.37], [-0.02, 4.57, 6.18], [-0.03, 0.21, 7.04], [1.79, 2.63, 7.91], [0.89, 5.05, 8.69], [0.89, 0.7, 9.56], [-0.02, 3.09, 10.52], [1.77, 5.5, 11.08], [1.79, 1.06, 12.11], [-0.02, 5.66, 13.41], [0.93, 3.15, 13.84], [1.83, 0.8, 14.92], [1.83, 5.12, 15.78], [0.01, 2.73, 16.5], [0.94, 0.3, 17.41], [0.93, 4.66, 18.25], [1.83, 2.24, 19.07], [1.83, 6.6, 19.93], [0.02, 4.18, 20.8], [0.92, 1.76, 21.57], [0.91, 6.1, 22.44], [1.81, 3.73, 23.41], [-0.93, 12.81, 2.04], [-0.93, 8.5, 2.89], [0.9, 10.88, 3.63], [-0.03, 13.32, 4.53], [-0.03, 8.96, 5.37], [-0.93, 11.38, 6.18], [-0.94, 7.01, 7.04], [0.88, 9.44, 7.91], [-0.02, 11.85, 8.69], [-0.02, 7.51, 9.55], [-0.9, 9.89, 10.5], [0.86, 12.3, 11.08], [0.93, 7.92, 12.12], [-0.93, 12.46, 13.41], [0.05, 9.94, 13.82], [0.92, 7.62, 14.92], [0.92, 11.93, 15.78], [-0.89, 9.54, 16.53], [0.02, 7.1, 17.42], [0.02, 11.47, 18.25], [0.92, 9.05, 19.07], [0.92, 13.41, 19.93], [-0.89, 10.98, 20.8], [0.01, 8.57, 21.58], [0.0, 12.91, 22.44], [0.9, 10.53, 23.41], [1.8, 12.81, 2.04], [1.8, 8.5, 2.9], [3.63, 10.88, 3.63], [2.7, 13.32, 4.53], [2.7, 8.96, 5.37], [1.8, 11.38, 6.18], [1.79, 7.01, 7.04], [3.61, 9.44, 7.91], [2.71, 11.85, 8.69], [2.71, 7.51, 9.56], [1.81, 9.89, 10.53], [3.59, 12.3, 11.09], [3.66, 7.92, 12.12], [1.79, 12.45, 13.41], [2.77, 9.94, 13.82], [3.65, 7.62, 14.92], [3.65, 11.93, 15.77], [1.83, 9.54, 16.52], [2.75, 7.1, 17.42], [2.75, 11.47, 18.25], [3.65, 9.05, 19.07], [3.65, 13.41, 19.93], [1.84, 10.98, 20.8], [2.74, 8.57, 21.58], [2.73, 12.91, 22.44], [3.63, 10.53, 23.41], [4.53, 12.81, 2.04], [4.53, 8.5, 2.9], [6.36, 10.88, 3.63], [5.42, 13.32, 4.53], [5.43, 8.96, 5.37], [4.53, 11.37, 6.19], [4.52, 7.01, 7.04], [6.34, 9.44, 7.92], [5.44, 11.85, 8.69], [5.44, 7.51, 9.56], [4.54, 9.89, 10.53], [6.32, 12.31, 11.09], [6.38, 7.92, 12.12], [4.53, 12.47, 13.41], [5.5, 9.95, 13.82], [6.38, 7.61, 14.92], [6.38, 11.93, 15.77], [4.56, 9.54, 16.51], [5.48, 7.11, 17.42], [5.48, 11.47, 18.25], [6.38, 9.05, 19.07], [6.38, 13.41, 19.93], [4.56, 10.98, 20.8], [5.46, 8.57, 21.57], [5.46, 12.91, 22.44], [6.36, 10.53, 23.41], [2.8, 2.62, 12.35]]}, "run_times": ["search for forms and paths on the learned potential PET-MAD, 17 runs (128 to 151 atoms): 1 to 280 s each on 8 vCPUs (AMD EPYC, AMD EPYC 9755, Intel Xeon).", "search for forms and paths on the learned potential PET-MAD, 2 runs (150 to 151 atoms): 18 to 5,668 s each on 16 vCPUs (AMD EPYC, Intel Xeon 6975P-C).", "r²SCAN relaxations of forms, paths and saddles in the DFT code, 34 runs (150 to 151 atoms): 176 to 4,000 s each on 16 vCPUs (AMD EPYC, AMD EPYC 9755, Intel Xeon, Intel Xeon 6975P-C, Intel Xeon Platinum 8488C).", "force constants on the learned potential PET-MAD, from which DFT's optimiser starts (150 atoms): 40 s on 8 vCPUs (AMD EPYC 9755).", "r²SCAN relaxations of forms, paths and saddles in the DFT code (150 atoms): 18 s on one H100.", "r²SCAN single point, with a search for lower electronic states, in the DFT code, 22 runs (150 to 151 atoms): 41 to 55 s each on one H100.", "PBEsol stresses of the perfect crystal, for its lattice, in the DFT code (1 atoms): 5 s on 16 vCPUs (AMD EPYC).", "PBEsol single point, with a search for lower electronic states, in the DFT code, 11 runs (150 to 151 atoms): 26 to 35 s each on one H100.", "RPBE stresses of the perfect crystal, for its lattice, in the DFT code (1 atoms): 4 s on 16 vCPUs (AMD EPYC).", "RPBE single point, with a search for lower electronic states, in the DFT code, 10 runs (150 to 151 atoms): 26 to 29 s each on one H100.", "RPBE single point, with a search for lower electronic states, in the DFT code, 2 runs (128 to 151 atoms): 160 to 1,224 s each on 16 vCPUs (AMD EPYC, Intel Xeon Platinum 8488C).", "r²SCAN relaxations of forms, paths and saddles in the DFT code, 5 runs (128 to 129 atoms): 92 to 559 s each on 8 vCPUs (AMD EPYC).", "r²SCAN single point, with a search for lower electronic states, in the DFT code, 2 runs (128 atoms): 387 to 476 s each on 16 vCPUs (AMD EPYC).", "PBEsol single point, with a search for lower electronic states, in the DFT code, 3 runs (128 to 129 atoms): 30 to 31 s each on one H200.", "RPBE single point, with a search for lower electronic states, in the DFT code, 3 runs (128 to 129 atoms): 20 to 23 s each on one H200.", "r²SCAN single point, with a search for lower electronic states, in the DFT code, 2 runs (129 atoms): 32 to 33 s each on one H200.", "PBEsol single point, with a search for lower electronic states, in the DFT code (128 atoms): 217 s on 16 vCPUs (AMD EPYC)."]}